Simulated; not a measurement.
{"formula": "Bi2ReO6", "space_group": "Aea2", "property": "plasma frequency and Fermi velocity", "method": {"name": "r²SCAN", "program": "The DFT code and BoltzTraP2 26.3.1", "known_error": "In our tests on 28 metals, its plasma frequencies missed the measured ones by 13% in the median and were mostly too high, most of all in the magnets Fe and FeSn, at 1.7 and 2.6 times the measured."}, "notes": ["BoltzTraP2 interpolated the bands from 375 irreducible k-points. The sums over the Fermi surface are at 300 K, without spin–orbit coupling. The plasma frequency is Drude's, unscreened. All electrons are taken to have one mean free path λ, which isn't calculated. Correlations that make electrons heavier are left out.", "These are the figures of the magnetic order that is given, and can change much with that order.", "The remaining notes are on the crystal's structure and ground state.", "Without a U, r²SCAN can turn an insulating oxide or halide with moments into a metal.", "r²SCAN can give a metal moments that are too large, or that the real one lacks, and can choose the wrong order."], "caution": "The crystal's structure or ground state is in some doubt; see the notes after the results.", "values": {"plasma_frequency_eV": 2.28, "rms_fermi_velocity_1e5_m_per_s": 2.99, "resistivity_times_mean_free_path_1e-16_ohm_m2": 38.4, "lowest_plasma_frequency_eV": 0.37, "highest_plasma_frequency_eV": 2.82, "resistivity_times_mean_free_path_along_best_axis_1e-16_ohm_m2": 24.8, "resistivity_times_mean_free_path_along_worst_axis_1e-16_ohm_m2": 413, "spin_polarisation_of_current_percent": -5}, "structure": {"cell": {"a": 5.347, "b": 16.715, "c": 5.353}, "sites": [["Bi", "8b", 0.0191, 0.1722, 0], ["Re", "4a", 0, 0, 0.4593], ["O", "8b", 0.0636, 0.1105, 0.434], ["O", "8b", 0.2406, 0.2492, 0.7299], ["O", "8b", 0.2471, 0.4851, 0.2025]], "relaxed_in": "r²SCAN", "starting_structure": "a guess, made by putting other elements into another crystal's structure, and relaxing or resizing it with learned potentials"}, "ground_state": {"method": "r²SCAN", "program": "dft", "energy_above_hull_meV_per_atom": 12, "magnetic_order": "ferromagnetic", "kind_of_order_is_decided_in_this_method": false}, "notes_on_the_results": {"notes": ["The plasma frequency is 2.82 eV along c, 2.74 along a and 0.37 along b, with a root mean square of 2.28.", "The resistivity times λ is 24.8 × 10⁻¹⁶ Ω m² along c, 28.3 along a and 413 along b, with a harmonic mean of 38.4.", "The mean plasma frequency is 1.58 eV for the majority spin and 1.65 eV for the minority spin, which add in squares. In these sums the two spins have 0.27 and 0.02 states per eV and atom, with root-mean-square velocities of 2.15 and 7.90 × 10⁵ m/s. With one relaxation time, the current's spin polarisation is 5%, in favour of the minority spin.", "The remaining notes are on the crystal's structure and ground state.", "The magnetic order is undecided, since the lowest states are too close to rank with confidence."]}, "run_times": {"this_property": ["r²SCAN single point with band energies, 5 runs (18 atoms, 400 k-points, spin-polarised): from 31 s (bands at 156 k-points) to 1.8 min (bands at 320 k-points) on 16 vCPUs, summing to 5.0 min.", "BoltzTraP2, band interpolation and Boltzmann transport, 3 runs (18 atoms, 7 bands): from 4 s (62 irreducible k-points) to 4 s (375 irreducible k-points) on 4 vCPUs (AMD EPYC), summing to 12 s.", "Together these used 80 vCPU-minutes."]}}